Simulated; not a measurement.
{"material": "P2₁/m V₂O₅(001) on Fd-3m C(110)", "family": "junctions of semiconductors and insulators", "design": {"substrate": "C", "film": "V2O5", "fit": 1}, "method": "One abrupt interface between two stoichiometric slabs in vacuum, at 0 K, with the film strained to the substrate. Indices are on the axes of each space group's standard setting. Each crystal was relaxed beforehand in r²SCAN+rVV10 in VASP. The learned potential PET-MAD ranked its faces and endings, and with D3 chose the arrangement, and but for magnetic metals and some other magnets set the film's thinning and inner displacements and each slab's far face, which DFT holds as they are. r²SCAN+rVV10 in our DFT code (PAW, 480 eV, dipole correction) relaxed up to 6 Å on each side of the interface, and the same atoms of each slab alone, for up to three pairs of endings. The values are those of the pair with the highest work of separation less the cost of its two cuts, which is the potential's less what the bare slabs gain in DFT. A bare slab of diamond, Si, Ge or SiC is then run again, as a single point, from alternating spins on its atoms that lack a fourth neighbour. If that lowers it by over 0.02 J/m², the joined cell is run from the same start. A cell that spin lowers by over 0.005 J/m², and leaves with a force of over 0.3 eV/Å, is relaxed again with it, and each cell's lowest state counts. That is done for the first pair of endings, and for any other that trails it by less than the first's bare slabs gain plus 0.15 J/m², and their ranking then counts each joined cell's gain too. Band edges are those of the unstrained bulk crystals in HSE06, plus any spin–orbit shift, lined up by the atoms' potentials in each slab's middle, and followed to the interface along any field there.", "check_against_measurements": {"summary": "The valence offsets were compared with published measurements on 103 pairs, whatever face was measured, and the conduction offsets on 40, many of them derived from measured gaps. They were 0.91 and 0.93 eV off (root mean square). Half of the valence offsets were within 0.38 eV, but 19 missed by over 1 eV, and the worst by 3.9 eV. Sorted afterwards, those with a face that is said to be made neutral by a partly filled plane, or with a warning of a field, did no better than predicting no change, and those with a gap of over 6 eV were about 1.2 eV off. The work and the dipole are unchecked. About a fifth of the library was added after this comparison: most of its magnets, ordered alloys and semimetals, every crystal of over 24 atoms, and those with Pr, Nd or a noble gas.", "properties": {"valence offset": {"bar": "missed, with a mean error in a change of 0.92 eV, against a bar of 0.35 and 1.76 for predicting no change", "least_change_taken_as_resolved": "0.95 eV"}, "conduction offset": {"bar": "missed, with a mean error in a change of 0.70 eV, against a bar of 0.35 and 1.42 for predicting no change", "least_change_taken_as_resolved": "0.95 eV"}}}, "known_limit": "Our DFT code often warns that a k-mesh, which is shifted off Γ, lacks the crystal's symmetry. For 107 bulk crystals with that warning, the HSE06 gaps were within 0.1 eV of VASP's. Its effect on the slabs is untested.", "warnings": ["Nothing tests how far the two crystals would react in time, or whether this interface could be grown. Other faces, endings or oxygen contents can give very different values."], "caution": "Some of these results are doubtful; see the notes after them.", "substrate": {"formula": "C", "space_group": "Fd-3m", "lattice_lengths_A": [3.559, 3.559, 3.559], "face": "(110)", "cells_in_the_ending": 1, "outer_planes_before_relaxing": "C₂, C₂ at 1.3 Å, C₂ at 2.5 Å", "hse06_gap_eV": 5.3, "r2scan_rvv10_gap_without_spin_orbit_coupling_eV": 4.34, "spin_orbit_coupling_included": false, "bare_ionisation_energy_eV": 6.65, "bare_electron_affinity_eV": 1.35}, "film": {"formula": "V2O5", "space_group": "P2_1/m", "lattice_lengths_A": [6.248, 3.549, 6.996], "face": "(001)", "cells_in_the_ending": 1, "outer_planes_before_relaxing": "O, VO at 1.5 Å, O₂ at 2.2 Å, V at 2.8 Å", "on_the_relaxed_bare_face": "each element's outermost atom lies at a depth of 0.0 Å for O and 1.5 Å for V", "note": "The lattice lengths are the unstrained crystal's, and the bare levels the strained film's.", "hse06_gap_eV": 2.83, "r2scan_rvv10_gap_without_spin_orbit_coupling_eV": 1.75, "spin_orbit_coupling_included": false, "bare_ionisation_energy_eV": 9.77, "bare_electron_affinity_eV": 6.94}, "fit": "2 cells of V₂O₅(001) on 5 of C(110), with [010] along [001], in 44.8 Å² and 204 atoms; the film is strained by +0.7% and +0.3% in the plane and +0.3% along its normal", "values": {"valence_offset_eV": -1.2, "conduction_offset_eV": -3.68, "work_of_separation_J_per_m2": 1.07, "shortest_distance_across_A": 1.39, "interface_dipole_eV": 1.92, "alignment": "staggered (type II), with the lower conduction edge in V₂O₅ and the higher valence edge in C"}, "standard_errors": {}, "definitions": {"valence_offset_eV": "The film's valence edge less the substrate's.", "conduction_offset_eV": "The film's conduction edge less the substrate's.", "work_of_separation_J_per_m2": "The energy to part the interface into two relaxed slabs, with the film still strained.", "shortest_distance_across_A": "The shortest distance between an atom of the substrate and one of the film.", "interface_dipole_eV": "How far joining raises the film's levels against the substrate's, from where a common vacuum level puts them."}, "search": ["the learned potential PET-MAD, with D3's dispersion, relaxed 32 placings, and has a work of separation of 1.10 J/m² for this one", "C ends, before relaxing and in one cell of its face, in C₂, C₂ at 1.3 Å, C₂ at 2.5 Å", "V₂O₅ ends, before relaxing and in one cell of its face, in O, VO at 1.5 Å, O₂ at 2.2 Å, V at 2.8 Å", "the far face of C, away from the interface, is capped with hydrogen, which the count of atoms includes"], "other_endings": [], "bonding": "shortest distance across 1.39 Å (O–C, the film's atom first); contacts within 1.17 times their covalent radii and 0.7 Å of both atoms' shortest: O–C 4.5 per nm² at 1.39 Å", "structure": {"cell_A": [[0.0, 3.559, 0.0], [-12.582, 0.0, 0.0], [0.0, 0.0, 50.4]], "symbols": "C C C C C C C C C C C C C C C C C C C C C C H H C C C C C C C C C C C C C C C C C C C C C C H H C C C C C C C C C C C C C C C C C C C C C C H H C C C C C C C C C C C C C C C C C C C C C C H H C C C C C C C C C C C C C C C C C C C C C C H H O O V O O V O O V O O V O O O O V O O V O O V O O V O O O O V O O V O O V O O V O O O O V O O V O O V O O V O O O O V O O V O O V O O V O O O O V O O V O O V O O V O O", "substrate_atoms": 120, "positions_from_the_learned_potential_A": [[-8.81, 2.65, 8.33], [-10.07, 1.8, 8.33], [-10.07, 0.89, 9.56], [-8.81, 0.0, 9.56], [-8.81, 2.67, 10.82], [-10.07, 1.78, 10.82], [-10.07, 0.89, 12.07], [-8.81, 0.0, 12.07], [-8.81, 2.67, 13.33], [-10.07, 1.78, 13.33], [-10.07, 0.89, 14.59], [-8.81, 0.0, 14.59], [-8.81, 2.67, 15.85], [-10.07, 1.78, 15.85], [-10.07, 0.89, 17.1], [-8.81, 0.0, 17.1], [-8.81, 2.66, 18.35], [-10.07, 1.78, 18.36], [-10.07, 0.85, 19.66], [-8.8, 0.01, 19.65], [-8.84, 2.55, 20.74], [-10.05, 1.89, 20.73], [-8.81, 3.25, 7.42], [-10.07, 1.2, 7.42], [-6.29, 2.65, 8.33], [-7.55, 1.8, 8.33], [-7.55, 0.89, 9.56], [-6.29, 0.0, 9.56], [-6.29, 2.67, 10.82], [-7.55, 1.78, 10.82], [-7.55, 0.89, 12.07], [-6.29, 0.0, 12.07], [-6.29, 2.67, 13.33], [-7.55, 1.78, 13.33], [-7.55, 0.89, 14.59], [-6.29, 0.0, 14.59], [-6.29, 2.67, 15.85], [-7.55, 1.78, 15.85], [-7.55, 0.89, 17.1], [-6.29, 0.0, 17.1], [-6.29, 2.67, 18.35], [-7.55, 1.78, 18.36], [-7.55, 0.87, 19.61], [-6.3, 0.01, 19.65], [-6.26, 2.56, 20.74], [-7.55, 1.78, 20.87], [-6.29, 3.25, 7.42], [-7.55, 1.2, 7.42], [-3.77, 2.65, 8.33], [-5.03, 1.8, 8.33], [-5.03, 0.89, 9.56], [-3.78, 0.0, 9.56], [-3.78, 2.67, 10.82], [-5.03, 1.78, 10.82], [-5.03, 0.89, 12.07], [-3.77, 0.0, 12.07], [-3.77, 2.67, 13.33], [-5.03, 1.78, 13.33], [-5.03, 0.89, 14.59], [-3.77, 0.0, 14.59], [-3.77, 2.67, 15.85], [-5.03, 1.78, 15.85], [-5.03, 0.89, 17.1], [-3.77, 0.0, 17.1], [-3.78, 2.67, 18.36], [-5.03, 1.78, 18.36], [-5.04, 0.86, 19.65], [-3.77, 0.04, 19.66], [-3.75, 2.56, 20.73], [-5.05, 1.9, 20.72], [-3.78, 3.25, 7.42], [-5.03, 1.2, 7.42], [-1.26, 2.65, 8.33], [-2.52, 1.8, 8.33], [-2.52, 0.89, 9.56], [-1.26, 0.0, 9.56], [-1.26, 2.67, 10.82], [-2.52, 1.78, 10.82], [-2.52, 0.89, 12.07], [-1.26, 0.0, 12.07], [-1.26, 2.67, 13.33], [-2.52, 1.78, 13.33], [-2.52, 0.89, 14.59], [-1.26, 0.0, 14.59], [-1.26, 2.67, 15.85], [-2.52, 1.78, 15.85], [-2.52, 0.89, 17.1], [-1.26, 0.0, 17.1], [-1.26, 2.67, 18.36], [-2.52, 1.79, 18.35], [-2.51, 0.88, 19.64], [-1.26, 0.02, 19.6], [-1.26, 2.67, 20.86], [-2.54, 1.9, 20.74], [-1.26, 3.25, 7.42], [-2.52, 1.2, 7.42], [-11.32, 2.65, 8.33], [-0.0, 1.8, 8.33], [-0.0, 0.89, 9.56], [-11.32, 0.0, 9.56], [-11.32, 2.67, 10.82], [-12.58, 1.78, 10.82], [0.0, 0.89, 12.07], [-11.32, 0.0, 12.07], [-11.32, 2.67, 13.33], [0.0, 1.78, 13.33], [0.0, 0.89, 14.59], [-11.32, 0.0, 14.59], [-11.32, 2.67, 15.85], [0.0, 1.78, 15.85], [0.0, 0.89, 17.1], [-11.32, 0.0, 17.1], [-11.33, 2.67, 18.36], [-12.58, 1.78, 18.35], [-0.01, 0.88, 19.64], [-11.33, 0.04, 19.65], [-11.34, 2.55, 20.72], [-12.56, 1.89, 20.74], [-11.32, 3.25, 7.42], [-0.0, 1.2, 7.42], [-9.93, 2.22, 42.98], [-5.87, 2.22, 41.6], [-10.32, 2.21, 41.48], [-10.28, 0.44, 40.86], [-8.39, 2.21, 40.75], [-6.87, 2.21, 40.19], [-6.56, 0.43, 39.74], [-10.96, 2.22, 39.24], [-10.65, 0.44, 38.8], [-9.12, 0.45, 38.26], [-7.24, 2.2, 38.12], [-7.2, 0.39, 37.51], [-11.66, 0.44, 37.4], [-9.89, 2.3, 35.99], [-7.57, 0.35, 35.99], [-5.79, 2.2, 34.58], [-10.25, 2.24, 34.45], [-10.21, 0.42, 33.84], [-8.31, 2.13, 33.76], [-6.81, 2.23, 33.17], [-6.5, 0.44, 32.71], [-10.91, 2.21, 32.25], [-10.61, 0.42, 31.79], [-9.1, 0.52, 31.2], [-7.2, 2.22, 31.12], [-7.17, 0.41, 30.51], [-11.62, 0.44, 30.38], [-9.86, 2.3, 28.97], [-7.53, 0.35, 28.98], [-5.76, 2.27, 27.55], [-10.17, 2.23, 27.45], [-10.19, 0.42, 26.82], [-8.31, 2.24, 26.73], [-6.77, 2.29, 26.19], [-6.5, 0.52, 25.65], [-10.85, 2.18, 25.18], [-10.5, 0.42, 24.82], [-9.0, 0.45, 24.2], [-7.11, 2.34, 24.15], [-7.03, 0.64, 23.64], [-11.57, 0.36, 23.37], [-7.55, 0.96, 21.99], [-3.64, 2.22, 42.98], [-12.16, 2.22, 41.6], [-4.03, 2.21, 41.48], [-3.99, 0.44, 40.86], [-2.1, 2.21, 40.75], [-0.58, 2.21, 40.19], [-0.27, 0.43, 39.74], [-4.67, 2.22, 39.24], [-4.36, 0.44, 38.8], [-2.83, 0.45, 38.26], [-0.95, 2.2, 38.12], [-0.91, 0.39, 37.51], [-5.37, 0.44, 37.4], [-3.6, 2.3, 35.99], [-1.27, 0.35, 35.99], [-12.09, 2.2, 34.58], [-3.96, 2.24, 34.45], [-3.92, 0.42, 33.84], [-2.02, 2.13, 33.76], [-0.51, 2.23, 33.17], [-0.21, 0.44, 32.71], [-4.62, 2.21, 32.25], [-4.32, 0.42, 31.79], [-2.81, 0.52, 31.2], [-0.91, 2.22, 31.12], [-0.88, 0.41, 30.51], [-5.33, 0.44, 30.38], [-3.57, 2.3, 28.97], [-1.24, 0.35, 28.98], [-12.05, 2.16, 27.55], [-3.88, 2.27, 27.44], [-3.89, 0.47, 26.82], [-2.01, 2.19, 26.73], [-0.48, 2.14, 26.19], [-0.21, 0.35, 25.65], [-4.56, 2.26, 25.18], [-4.21, 0.46, 24.82], [-2.71, 0.42, 24.21], [-0.82, 2.09, 24.14], [-0.74, 0.23, 23.63], [-5.29, 0.52, 23.37], [-1.26, 3.49, 21.99]], "relaxed_positions_A": [[-8.81, 2.65, 8.33], [-10.07, 1.8, 8.33], [-10.07, 0.89, 9.56], [-8.81, 0.0, 9.56], [-8.81, 2.67, 10.82], [-10.07, 1.78, 10.82], [-10.07, 0.89, 12.07], [-8.81, 0.0, 12.07], [-8.81, 2.67, 13.33], [-10.07, 1.78, 13.33], [-10.07, 0.89, 14.59], [-8.81, 0.0, 14.59], [-8.81, 2.67, 15.85], [-10.07, 1.78, 15.85], [-10.07, 0.89, 17.1], [-8.81, 0.0, 17.1], [-8.81, 2.66, 18.35], [-10.07, 1.78, 18.37], [-10.06, 0.85, 19.65], [-8.8, 0.0, 19.63], [-8.82, 2.58, 20.76], [-10.06, 1.88, 20.76], [-8.81, 3.25, 7.42], [-10.07, 1.2, 7.42], [-6.29, 2.65, 8.33], [-7.55, 1.8, 8.33], [-7.55, 0.89, 9.56], [-6.29, 0.0, 9.56], [-6.29, 2.67, 10.82], [-7.55, 1.78, 10.82], [-7.55, 0.89, 12.07], [-6.29, 0.0, 12.07], [-6.29, 2.67, 13.33], [-7.55, 1.78, 13.33], [-7.55, 0.89, 14.59], [-6.29, 0.0, 14.59], [-6.29, 2.67, 15.85], [-7.55, 1.78, 15.85], [-7.55, 0.89, 17.1], [-6.29, 0.0, 17.1], [-6.28, 2.66, 18.35], [-7.55, 1.78, 18.36], [-7.55, 0.87, 19.61], [-6.3, 0.01, 19.63], [-6.27, 2.57, 20.75], [-7.55, 1.77, 20.87], [-6.29, 3.25, 7.42], [-7.55, 1.2, 7.42], [-3.77, 2.65, 8.33], [-5.03, 1.8, 8.33], [-5.03, 0.89, 9.56], [-3.78, 0.0, 9.56], [-3.78, 2.67, 10.82], [-5.03, 1.78, 10.82], [-5.03, 0.89, 12.07], [-3.77, 0.0, 12.07], [-3.77, 2.67, 13.33], [-5.03, 1.78, 13.33], [-5.03, 0.89, 14.59], [-3.77, 0.0, 14.59], [-3.77, 2.67, 15.85], [-5.03, 1.78, 15.85], [-5.03, 0.89, 17.1], [-3.77, 0.0, 17.1], [-3.77, 2.67, 18.37], [-5.03, 1.77, 18.37], [-5.03, 0.85, 19.66], [-3.76, 0.03, 19.66], [-3.78, 2.57, 20.77], [-5.03, 1.86, 20.77], [-3.78, 3.25, 7.42], [-5.03, 1.2, 7.42], [-1.26, 2.65, 8.33], [-2.52, 1.8, 8.33], [-2.52, 0.89, 9.56], [-1.26, 0.0, 9.56], [-1.26, 2.67, 10.82], [-2.52, 1.78, 10.82], [-2.52, 0.89, 12.07], [-1.26, 0.0, 12.07], [-1.26, 2.67, 13.33], [-2.52, 1.78, 13.33], [-2.52, 0.89, 14.59], [-1.26, 0.0, 14.59], [-1.26, 2.67, 15.85], [-2.52, 1.78, 15.85], [-2.52, 0.89, 17.1], [-1.26, 0.0, 17.1], [-1.26, 2.67, 18.36], [-2.52, 1.78, 18.36], [-2.51, 0.88, 19.64], [-1.26, 0.01, 19.61], [-1.26, 2.68, 20.89], [-2.53, 1.87, 20.76], [-1.26, 3.25, 7.42], [-2.52, 1.2, 7.42], [-11.32, 2.65, 8.33], [-0.0, 1.8, 8.33], [-0.0, 0.89, 9.56], [-11.32, 0.0, 9.56], [-11.32, 2.67, 10.82], [-12.58, 1.78, 10.82], [0.0, 0.89, 12.07], [-11.32, 0.0, 12.07], [-11.32, 2.67, 13.33], [0.0, 1.78, 13.33], [0.0, 0.89, 14.59], [-11.32, 0.0, 14.59], [-11.32, 2.67, 15.85], [0.0, 1.78, 15.85], [0.0, 0.89, 17.1], [-11.32, 0.0, 17.1], [-11.33, 2.68, 18.36], [-12.58, 1.79, 18.35], [-0.01, 0.89, 19.64], [-11.33, 0.03, 19.65], [-11.32, 2.57, 20.76], [-12.56, 1.87, 20.76], [-11.32, 3.25, 7.42], [-0.0, 1.2, 7.42], [-9.94, 2.22, 43.01], [-5.88, 2.22, 41.63], [-10.33, 2.22, 41.5], [-10.29, 0.44, 40.89], [-8.4, 2.22, 40.78], [-6.88, 2.21, 40.22], [-6.58, 0.44, 39.77], [-10.98, 2.22, 39.27], [-10.66, 0.45, 38.83], [-9.14, 0.45, 38.28], [-7.26, 2.21, 38.15], [-7.21, 0.39, 37.54], [-11.68, 0.45, 37.42], [-9.91, 2.3, 36.01], [-7.58, 0.35, 36.02], [-5.81, 2.21, 34.61], [-10.27, 2.24, 34.48], [-10.23, 0.43, 33.87], [-8.33, 2.13, 33.79], [-6.82, 2.24, 33.2], [-6.52, 0.44, 32.73], [-10.93, 2.21, 32.28], [-10.63, 0.42, 31.82], [-9.11, 0.52, 31.23], [-7.22, 2.22, 31.15], [-7.19, 0.41, 30.54], [-11.64, 0.45, 30.41], [-9.87, 2.3, 29.0], [-7.54, 0.35, 29.0], [-5.8, 2.29, 27.55], [-10.19, 2.25, 27.47], [-10.23, 0.45, 26.88], [-8.34, 2.27, 26.76], [-6.8, 2.33, 26.21], [-6.53, 0.55, 25.64], [-10.9, 2.21, 25.27], [-10.57, 0.46, 24.8], [-9.05, 0.49, 24.22], [-7.16, 2.37, 24.16], [-7.08, 0.6, 23.65], [-11.56, 0.41, 23.39], [-7.55, 0.95, 22.0], [-3.65, 2.22, 43.01], [-12.17, 2.22, 41.63], [-4.04, 2.22, 41.5], [-4.0, 0.44, 40.89], [-2.11, 2.22, 40.78], [-0.59, 2.21, 40.22], [-0.28, 0.44, 39.77], [-4.69, 2.22, 39.27], [-4.37, 0.45, 38.83], [-2.85, 0.45, 38.28], [-0.97, 2.21, 38.15], [-0.92, 0.39, 37.54], [-5.39, 0.45, 37.42], [-3.62, 2.3, 36.01], [-1.29, 0.35, 36.02], [-12.1, 2.21, 34.61], [-3.97, 2.24, 34.48], [-3.94, 0.43, 33.87], [-2.04, 2.13, 33.79], [-0.53, 2.24, 33.2], [-0.22, 0.44, 32.73], [-4.64, 2.21, 32.28], [-4.34, 0.42, 31.82], [-2.82, 0.52, 31.23], [-0.93, 2.22, 31.15], [-0.9, 0.41, 30.54], [-5.35, 0.45, 30.41], [-3.58, 2.3, 29.0], [-1.25, 0.35, 29.0], [-12.1, 2.19, 27.59], [-3.88, 2.28, 27.47], [-3.94, 0.5, 26.84], [-2.04, 2.22, 26.76], [-0.49, 2.17, 26.22], [-0.24, 0.39, 25.67], [-4.63, 2.29, 25.21], [-4.27, 0.49, 24.85], [-2.78, 0.46, 24.21], [-0.85, 2.13, 24.19], [-0.84, 0.35, 23.69], [-5.35, 0.54, 23.38], [-1.28, 3.51, 22.0]], "largest_force_eV_per_A": 0.367}, "spins_of_the_dangling_bonds": ["from a start with alternating spins, and in our DFT code's spheres, the 10 atoms with dangling bonds on C's joining face keep 0.26 µB, of both signs, when it's bare, and 0.02 to 0.28 µB, of both signs, in the joined cell", "spin on the dangling bonds of its joining face lowers C's bare slab by 0.32 J/m², once it's relaxed again", "starting the dangling bonds with spin lowers the joined cell by 0.30 J/m², once it's relaxed again"], "notes_on_the_results": {"warnings": ["Alone, the slab of C has states deep in its gap, as a face that isn't fully reconstructed does. Its bare levels, the dipole and the work may therefore be far from a real surface's, and so may the line-up where the crystals hardly bond.", "The joined cell has next to no gap in r²SCAN, so the offsets depend on how the states there are filled.", "Relaxation hadn't settled in the joined cell (0.37 eV/Å).", "The dangling bonds' spins were started only in the collinear ways that the method names, on structures that were found without them. r²SCAN often favours magnetism too much, and the real face may have none."]}, "run_times": ["structure search with the learned potential PET-MAD and D3 (204 atoms): 658 s on 16 vCPUs (Intel Xeon).", "r²SCAN+rVV10 potentials and edges of a bulk crystal in our DFT code, 2 runs (2 to 14 atoms): 6 to 7 s each on 16 vCPUs (AMD EPYC).", "HSE06 band edges of a bulk crystal in our DFT code, 2 runs (2 to 14 atoms): 4 to 11 s each on 16 vCPUs (AMD EPYC).", "r²SCAN+rVV10 relaxation of a slab in our DFT code, 3 runs (84 to 204 atoms): 84 to 1,270 s each on 16 vCPUs (AMD EPYC, Intel Xeon).", "r²SCAN+rVV10 single point of a slab in our DFT code, 3 runs (84 to 204 atoms): 23 to 131 s each on 16 vCPUs (AMD EPYC).", "r²SCAN+rVV10 single point of a slab, from further starts of its spins, in our DFT code, 4 runs (120 to 204 atoms): 79 to 1,197 s each on 16 vCPUs (Intel Xeon).", "r²SCAN+rVV10 relaxation of a slab, from further starts of its spins, in our DFT code, 4 runs (120 to 204 atoms): 756 to 4,436 s each on 16 vCPUs (AMD EPYC, Intel Xeon).", "HSE06 band edges of C, at listed points and over the zone, in our DFT code (2 atoms): 6 s on 16 vCPUs (AMD EPYC).", "HSE06 band edges of V₂O₅, at listed points and over the zone, in our DFT code (14 atoms): 12 s on 16 vCPUs (AMD EPYC)."]}